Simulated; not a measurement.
{"series": "Wet etching of Si(SiH₃)F₂–SiH₃ by H₂O₂, as an oxidant", "what_changes": "the number of explicit waters", "about": "These values are gathered from the members' own records, and the series may have further members that aren't given here. A pair of members is compared in the methods that have both. The methods disagree on it if two put it in opposite orders, each by more than any stated margin, and it's otherwise too close to tell if one is within that margin. Signs are counted likewise. A percentage is null where the mean size is within the margin. Agreement between methods doesn't show that they're right.", "quantities": [{"quantity": "the free-energy barrier at 25 °C, in kJ/mol, as the largest rise from the separate reactants, their complex or an intermediate", "methods_and_checks": ["Each cluster is a free molecule, whose name gives the bond that breaks after a dash, or as atoms 1 and 2 of its SMILES, and one step's rate isn't a film's etch rate. The functionals' values are def2-TZVPD single points by PySCF 2.15.1, in SMD water unless another continuum is named, on B3LYP-D4's structures, which a learned potential proposed, and with B3LYP-D4's vibrations. Any CCSD(T) is Psi4 1.11's DLPNO, with MP2's correction to the basis limit and ωB97M-V's solvation. The separate reactants are the cluster alone, and the etchant with its waters, each at 1 mol/L but for water, which is pure. Every method's barrier is along the path whose top is the lowest found by ωB97M-V, though it may start from a minimum beside that path, and every method's highest free energy is on that same path, which needn't be the lowest by the other methods. These calculations missed their check against measurements. ωB97M-V's barriers are 13 kJ/mol (17%) off on average for molecules in water, and order 49 of 53 clearly different pairs rightly, but its differences are about as far off as the measured ones are large. Against films' etch rates it's 27 kJ/mol (30%) off for Si, Ge and their compounds, and 44 (54%) too low for metals' oxides. It orders only 24 of 35 clear pairs of films rightly, and wrongly makes nitride faster than silica in dilute HF, and Ge slower than Si in H₂O₂.", "In our oxidations by peroxides, ωB97M-V is on average 14 kJ/mol (about 12% of the barrier) above CCSD(T) at 100 highest saddles whose O–O is over 1.7 Å, by up to 49, but on average level with it at 292 shorter ones. So a barrier with a long O–O is probably too high, and its choice between two mechanisms with unlike O–O lengths is unreliable.", "The products' complex is the lowest oxidised form that was found, which may lie further steps beyond the last saddle."], "members": [{"member": "no further water molecules", "note": "Oxidation in one step. Its record lists a doubt.", "ωB97M-V": 137.4, "PBE0-D3(BJ)": 112.4, "r²SCAN-D4": 64.9, "LC-ωPBE-D3(BJ)": 165.8, "CCSD(T)": 115.6, "ωB97M-V in C-PCM": 138.4}, {"member": "1 further water molecule", "note": "Oxidation in several steps. Its record lists a doubt.", "ωB97M-V": 98.7, "PBE0-D3(BJ)": 104.4, "LC-ωPBE-D3(BJ)": 103.3, "CCSD(T)": 111.4, "ωB97M-V in C-PCM": 117.1}, {"member": "2 further water molecules", "note": "Oxidation in several steps.", "ωB97M-V": 76.7, "PBE0-D3(BJ)": 67.8, "r²SCAN-D4": 46.0, "LC-ωPBE-D3(BJ)": 85.1, "CCSD(T)": 88.3, "ωB97M-V in C-PCM": 88.4}, {"member": "3 further water molecules", "note": "Oxidation in several steps.", "ωB97M-V": 64.1, "PBE0-D3(BJ)": 53.1, "r²SCAN-D4": 26.1, "LC-ωPBE-D3(BJ)": 79.6, "CCSD(T)": 70.3, "ωB97M-V in C-PCM": 75.2}, {"member": "4 further water molecules", "note": "Oxidation in several steps.", "ωB97M-V": 58.9, "PBE0-D3(BJ)": 45.7, "r²SCAN-D4": 24.3, "LC-ωPBE-D3(BJ)": 73.7, "ωB97M-V in C-PCM": 66.4}, {"member": "6 further water molecules", "note": "Oxidation in several steps.", "ωB97M-V": 64.2, "PBE0-D3(BJ)": 49.7, "r²SCAN-D4": 24.8, "LC-ωPBE-D3(BJ)": 85.0, "ωB97M-V in C-PCM": 73.6}]}, {"quantity": "the path's highest free energy above the separate reactants at 25 °C, in kJ/mol", "methods_and_checks": ["Each cluster is a free molecule, whose name gives the bond that breaks after a dash, or as atoms 1 and 2 of its SMILES, and one step's rate isn't a film's etch rate. The functionals' values are def2-TZVPD single points by PySCF 2.15.1, in SMD water unless another continuum is named, on B3LYP-D4's structures, which a learned potential proposed, and with B3LYP-D4's vibrations. Any CCSD(T) is Psi4 1.11's DLPNO, with MP2's correction to the basis limit and ωB97M-V's solvation. The separate reactants are the cluster alone, and the etchant with its waters, each at 1 mol/L but for water, which is pure. Every method's barrier is along the path whose top is the lowest found by ωB97M-V, though it may start from a minimum beside that path, and every method's highest free energy is on that same path, which needn't be the lowest by the other methods. These calculations missed their check against measurements. ωB97M-V's barriers are 13 kJ/mol (17%) off on average for molecules in water, and order 49 of 53 clearly different pairs rightly, but its differences are about as far off as the measured ones are large. Against films' etch rates it's 27 kJ/mol (30%) off for Si, Ge and their compounds, and 44 (54%) too low for metals' oxides. It orders only 24 of 35 clear pairs of films rightly, and wrongly makes nitride faster than silica in dilute HF, and Ge slower than Si in H₂O₂.", "In our oxidations by peroxides, ωB97M-V is on average 14 kJ/mol (about 12% of the barrier) above CCSD(T) at 100 highest saddles whose O–O is over 1.7 Å, by up to 49, but on average level with it at 292 shorter ones. So a barrier with a long O–O is probably too high, and its choice between two mechanisms with unlike O–O lengths is unreliable.", "The products' complex is the lowest oxidised form that was found, which may lie further steps beyond the last saddle."], "members": [{"member": "no further water molecules", "ωB97M-V": 137.4, "PBE0-D3(BJ)": 112.4, "r²SCAN-D4": 64.9, "LC-ωPBE-D3(BJ)": 165.8, "CCSD(T)": 115.6, "ωB97M-V in C-PCM": 138.4}, {"member": "1 further water molecule", "ωB97M-V": 98.7, "PBE0-D3(BJ)": 104.4, "LC-ωPBE-D3(BJ)": 103.3, "CCSD(T)": 111.4, "ωB97M-V in C-PCM": 117.1}, {"member": "2 further water molecules", "ωB97M-V": 76.7, "PBE0-D3(BJ)": 67.8, "r²SCAN-D4": 46.0, "LC-ωPBE-D3(BJ)": 85.1, "CCSD(T)": 88.3, "ωB97M-V in C-PCM": 88.4}, {"member": "3 further water molecules", "ωB97M-V": 64.1, "PBE0-D3(BJ)": 53.1, "r²SCAN-D4": 26.1, "LC-ωPBE-D3(BJ)": 79.6, "CCSD(T)": 70.3, "ωB97M-V in C-PCM": 75.2}, {"member": "4 further water molecules", "ωB97M-V": 58.9, "PBE0-D3(BJ)": 45.7, "r²SCAN-D4": 24.3, "LC-ωPBE-D3(BJ)": 73.7, "ωB97M-V in C-PCM": 66.4}, {"member": "6 further water molecules", "ωB97M-V": 64.2, "PBE0-D3(BJ)": 49.7, "r²SCAN-D4": 24.8, "LC-ωPBE-D3(BJ)": 85.0, "ωB97M-V in C-PCM": 73.6}]}]}